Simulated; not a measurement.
{"formula": "FrAuH2", "space_group": "R-3m", "property": "band gap", "method": {"name": "HSE06, without phonons or spin–orbit coupling, but for the values that name the coupling", "program": "dft", "known_error": "In our tests on crystals other than halides to which it gave 4 to 6 eV, HSE06 missed 14 measured band gaps by 0.4 eV on average, nearly always too narrow, and 28 edges of absorption by as much, either way."}, "notes": ["HSE06's band edges were sought on its k-mesh, at points where the ground state's bands lie at or near their edges, and where its own levels pointed to a narrower gap. So a place that symmetry doesn't fix is usually taken from those bands, and is only rough.", "The change that spin–orbit coupling makes to the gap is from HSE06 made self-consistent with it.", "Coordinates of k are in the reciprocal axes of the conventional cell.", "The remaining notes are on the crystal's structure and ground state.", "Nearly all the compounds of Fr from which the hull is built are copies of like elements' compounds, so a missing competing phase is likelier than usual."], "caution": "The crystal's structure or ground state is in some doubt; see the notes after the results.", "values": {"band_gap_eV": 4.04, "gap_type": "indirect", "valence_top_at": "near k = (0, 0, 0.75)", "conduction_bottom_at": "near k = (0.3, 0.3, 0)", "least_direct_gap_eV": 4.32, "least_direct_gap_at": "zone-boundary point k = (0, 0, 1.5)", "band_gap_with_spin_orbit_eV": 3.93, "least_direct_gap_with_spin_orbit_eV": 4.03}, "structure": {"cell": {"a": 5.83, "c": 9.422}, "sites": [["Fr", "3a", 0, 0, 0], ["Au", "3b", 0, 0, 0.5], ["H", "6c", 0, 0, 0.326]], "relaxed_in": "r²SCAN+rVV10", "starting_structure": "a guess, made by putting other elements into another crystal's structure, with its cell estimated from like compounds, by learned potentials and a fit to DFT's volumes"}, "ground_state": {"method": "r²SCAN+rVV10", "program": "dft", "energy_above_hull_meV_per_atom": 0, "band_gap_eV": 3.54, "band_gap_with_spin_orbit_eV": 3.4, "magnetic_order": "none"}, "notes_on_the_results": {"notes": ["The remaining notes are on the crystal's structure and ground state.", "The crystal's relaxation moved far from the starting structure."]}, "run_times": {"this_property": ["HSE06 single point with band energies, 2 runs (4 atoms): 10 s (4×4×4 k-mesh, bands at 4 k-points) and 10 s (50 k-points, bands at 2 k-points) on 16 vCPUs (Intel Xeon).", "HSE06+SOC single point with band energies (4 atoms, 50 k-points, bands at 2 k-points): 2.9 min on 16 vCPUs (Intel Xeon).", "Together these used 52 vCPU-minutes."]}}